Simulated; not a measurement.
{"series": "incorporation of an adatom, as the strain changes (dopant: N; crystal: Si; face: (001)-2×1; cover: none)", "what_changes": "the strain", "about": "These values are gathered from the members' own records, and the series may have further members that aren't given here. A pair of members is compared in the methods that have both. The methods disagree on it if two put it in opposite orders, each by more than any stated margin, and it's otherwise too close to tell if one is within that margin. Signs are counted likewise. A percentage is null where the mean size is within the margin. Agreement between methods doesn't show that they're right.", "quantities": [{"quantity": "the incorporation energy, in eV", "methods_and_checks": ["Plane-wave PAW DFT on slabs in the DFT code, with no zero-point terms. A learned potential proposed the structures, r²SCAN+rVV10 converged them, and any other method is a single point on those. This sort of energy hasn't been checked against measurements. RPBE has no dispersion term, so can put a state that dispersion binds, as it does a large adsorbed molecule, far too high. The methods' agreement is therefore also counted without it."], "members": [{"member": "strained by −3.0% in its plane", "r²SCAN+rVV10": -0.94, "HSE06-D3(BJ)": -0.88, "rev-vdW-DF2": -0.88, "RPBE": -0.86}, {"member": "strained by −1.5% in its plane", "r²SCAN+rVV10": -0.66, "HSE06-D3(BJ)": -0.57, "rev-vdW-DF2": -0.61, "RPBE": -0.61}, {"member": "none", "note": "The program warned of one of its states in HSE06-D3(BJ).", "r²SCAN+rVV10": -0.4, "HSE06-D3(BJ)": -0.34, "rev-vdW-DF2": -0.34, "RPBE": -0.38}, {"member": "strained by +1.5% in its plane", "note": "Its own record lists a doubt. In one of its states a bare dimer is flat, and the methods disagree on what that costs. The program warned of one of its states in HSE06-D3(BJ).", "r²SCAN+rVV10": -0.1, "HSE06-D3(BJ)": 0.03, "rev-vdW-DF2": 0.12, "RPBE": 0.1}, {"member": "strained by +3.0% in its plane", "note": "Its own record lists a doubt. In one of its states a bare dimer is flat, and the methods disagree on what that costs. The program warned of one of its states in HSE06-D3(BJ) and rev-vdW-DF2.", "r²SCAN+rVV10": 0.15, "HSE06-D3(BJ)": 0.28, "rev-vdW-DF2": 0.25, "RPBE": 0.26}], "agreement": {"margin": 0.03, "all methods but RPBE": {"on_each_member's_sign": {"agree": 4, "disagree": 1}, "on_each_pair's_order": {"agree": 10, "disagree": 0}}, "all methods": {"on_each_member's_sign": {"agree": 4, "disagree": 1}, "on_each_pair's_order": {"agree": 10, "disagree": 0}}, "HSE06-D3(BJ) against r²SCAN+rVV10": {"on_each_member's_sign": {"agree": 4, "disagree": 0, "too_close_to_tell": 1}, "on_each_pair's_order": {"agree": 10, "disagree": 0}, "mean_difference": 0.094, "mean_absolute_difference_as_percent_of_the_mean_size": 20.9, "mean_absolute_difference_in_changes_between_members_as_percent_of_their_mean_size": 7.7}, "rev-vdW-DF2 against r²SCAN+rVV10": {"on_each_member's_sign": {"agree": 4, "disagree": 1}, "on_each_pair's_order": {"agree": 10, "disagree": 0}, "mean_difference": 0.098, "mean_absolute_difference_as_percent_of_the_mean_size": 21.8, "mean_absolute_difference_in_changes_between_members_as_percent_of_their_mean_size": 13.9}, "RPBE against r²SCAN+rVV10": {"on_each_member's_sign": {"agree": 4, "disagree": 1}, "on_each_pair's_order": {"agree": 10, "disagree": 0}, "mean_difference": 0.092, "mean_absolute_difference_as_percent_of_the_mean_size": 20.4, "mean_absolute_difference_in_changes_between_members_as_percent_of_their_mean_size": 15.3}}}]}